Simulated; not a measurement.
{"formula": "Lu5Y3O12", "space_group": "I2_12_12_1", "property": "orbital make-up of the electronic states", "method": {"name": "r²SCAN, with Löwdin's projections of the states", "program": "our DFT code", "known_error": "In our tests on 61 crystals, our DFT code and VASP agreed within 0.05 eV on a centre and 1 point on a share nine times in ten, but another choice of orbitals often changes a share by 10 to 60% of itself, and typically moves a centre by 0.1 eV, or by 0.3 for an early metal's d and 0.7 for a metal's p."}, "notes": ["Our DFT code projects the states on free atoms' orbitals, made orthogonal by Löwdin's method, and our own script averages over energy, so counts and shares are approximate.", "A shell's centre is the mean energy of the middle 80% of its filled states, over all its element's atoms, and its marks are the means around their 10% and 90% points. Its count includes its share of the bonds, so a formally empty shell has one too.", "What a shell has below the lowest energy that is counted, as in the 2s bands of N, O and F, is left out, so its count can be short.", "Energies are from the valence-band top, and states are counted down to −12 eV. A shell may have gaps between its marks, so its centre is a mean and needn't be a level. Weight in a distant band can pull a mark far out, and the centre too.", "The shares of the highest filled and the lowest empty state are means over any states that are degenerate with them. Those within 0.3 eV can differ, since a flatter band nearby can outweigh that state.", "The d shells of Lu and Y are wide enough to take in part of the neighbours' states, so their weight in the filled states can be too high.", "r²SCAN puts Lu's filled 4f levels too high, so their centre is too shallow, and their share of the highest filled states can be too high.", "These states are calculated without spin–orbit coupling, which would split Lu 4f.", "The remaining notes are on the crystal's structure and ground state.", "The gap in r²SCAN is typically 20 to 30% too narrow, by our tests."], "caution": "Some of these results are doubtful; see the notes after them.", "structure": {"cell": {"a": 10.451, "b": 10.452, "c": 10.448}, "sites": [["Lu", "4a", 0.2169, 0, 0.25], ["Lu", "4a", 0.7183, 0, 0.25], ["Lu", "4b", 0.25, 0.7181, 0], ["Lu", "4c", 0, 0.25, 0.2828], ["Lu", "4c", 0, 0.25, 0.7809], ["Y", "4b", 0.25, 0.2187, 0], ["Y", "8d", -0.0003, 0.4983, 0.501], ["O", "8d", 0.0966, 0.141, 0.1317], ["O", "8d", 0.1002, 0.3556, 0.6301], ["O", "8d", 0.1302, 0.0993, 0.8552], ["O", "8d", 0.1306, 0.4003, 0.357], ["O", "8d", 0.1412, 0.3717, 0.8986], ["O", "8d", 0.1436, 0.1307, 0.4006]], "relaxed_in": "r²SCAN", "starting_structure": "a guess, made by putting other elements into another crystal's structure, and relaxing or resizing it with learned potentials"}, "values": {"filled_shells": {"Lu 5d": {"electrons_per_atom": 1.2, "centre_eV": -2.38, "lower_mark_eV": -3.3, "upper_mark_eV": -1.0}, "Lu 4f": {"electrons_per_atom": 14.0, "centre_eV": -1.52, "lower_mark_eV": -2.0, "upper_mark_eV": -0.9}, "Y 4d": {"electrons_per_atom": 1.2, "centre_eV": -2.4, "lower_mark_eV": -3.4, "upper_mark_eV": -1.0}, "O 2p": {"electrons_per_atom": 4.9, "centre_eV": -1.85, "lower_mark_eV": -3.1, "upper_mark_eV": -0.4}}, "shares_within_0.3_eV_of_the_valence_band_top_percent": {"O 2p": 74, "Lu 4f": 22, "Lu 5d": 1, "Y 4d": 1, "the rest": 2}, "shares_within_0.3_eV_of_the_conduction_band_bottom_percent": {"Y 4d": 14, "O 2p": 8, "Lu 5d": 5, "the rest": 73}, "shares_of_the_highest_filled_state_percent": {"O 2p": 77, "Lu 4f": 20, "Lu 5d": 1, "the rest": 2}, "shares_of_the_lowest_empty_state_percent": {"Y 4d": 12, "O 2p": 5, "Lu 5d": 4, "the rest": 79}}, "ground_state": {"method": "r²SCAN", "program": "our DFT code", "energy_above_hull_meV_per_atom": 2, "magnetic_order": "none"}, "notes_on_the_results": {"notes": ["The rest of the states lies in shells that aren't named, such as most elements' outer s, or in no orbital, as between the atoms. At the conduction-band bottom it is so large that the named shells are a poor description. Most metals' empty p shells aren't projected on, so their neighbours' counts and shares take in part of that weight."]}, "run_times": {"this_property": ["Our DFT code, r²SCAN single point with density of states (40 atoms, 4×4×4 k-mesh, 8×8×8 k-mesh for the density of states): 6.0 min on 16 vCPUs (AMD EPYC)."]}}